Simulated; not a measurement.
{"formula": "Ag5Ge2Te7", "space_group": "C2", "property": "plasma frequency and Fermi velocity", "method": {"name": "r²SCAN+rVV10", "program": "The DFT code and BoltzTraP2 26.3.1", "known_error": "In our tests on 28 metals, its plasma frequencies missed the measured ones by 13% in the median and were mostly too high, most of all in the magnets Fe and FeSn, at 1.7 and 2.6 times the measured."}, "notes": ["BoltzTraP2 interpolated the bands from 396 irreducible k-points. The sums over the Fermi surface are at 300 K, without spin–orbit coupling. The plasma frequency is Drude's, unscreened. All electrons are taken to have one mean free path λ, which isn't calculated. Correlations that make electrons heavier are left out."], "values": {"plasma_frequency_eV": 1.73, "rms_fermi_velocity_1e5_m_per_s": 2.92, "resistivity_times_mean_free_path_1e-16_ohm_m2": 53.1, "lowest_plasma_frequency_eV": 1.35, "highest_plasma_frequency_eV": 1.97, "resistivity_times_mean_free_path_along_best_axis_1e-16_ohm_m2": 40.2, "resistivity_times_mean_free_path_along_worst_axis_1e-16_ohm_m2": 79.8}, "structure": {"cell": {"a": 13.809, "b": 6.407, "c": 9.797, "beta": 99.52}, "sites": [["Ag", "2a", 0, 0, 0], ["Ag", "4c", 0.1401, 0.0261, 0.4396], ["Ag", "4c", 0.2072, 0.515, 0.141], ["Ge", "4c", 0.074, 0.502, 0.7161], ["Te", "2b", 0, 0.745, 0.5], ["Te", "4c", 0.0644, 0.2686, 0.2175], ["Te", "4c", 0.1436, 0.7577, 0.9142], ["Te", "4c", 0.2177, 0.2851, 0.6499]], "relaxed_in": "r²SCAN+rVV10", "starting_structure": "a guess, made by putting other elements into another crystal's structure, and relaxing or resizing it with learned potentials"}, "ground_state": {"method": "r²SCAN+rVV10", "program": "dft", "energy_above_hull_meV_per_atom": 14, "magnetic_order": "none"}, "notes_on_the_results": {"notes": ["The plasma frequency is 1.97 eV along b, 1.80 at 7° from [101] and 1.35 at 12° from [10−1], with a root mean square of 1.73. On their own k-mesh, these sums have 0.41 states per eV and atom at the Fermi level.", "The resistivity times λ is 40.2 × 10⁻¹⁶ Ω m² along b, 52.3 along [101] and 79.8 at 20° from [10−1], with a harmonic mean of 53.1."]}, "run_times": {"this_property": ["r²SCAN+rVV10 single point with band energies, 5 runs (14 atoms, 108 k-points): from 27 s (bands at 58 k-points) to 1.8 min (bands at 320 k-points) on 16 vCPUs (AMD EPYC), summing to 6.1 min.", "BoltzTraP2, band interpolation and Boltzmann transport, 3 runs (14 atoms, 3 bands): from 2 s (58 irreducible k-points) to 3 s (396 irreducible k-points) on 4 vCPUs (AMD EPYC), summing to 8 s.", "Together these used 98 vCPU-minutes."]}}